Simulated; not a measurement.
{"series": "Local modes of F_O–N_O(+2) across hosts", "what_changes": "the host", "about": "These values are gathered from the members' own records, and the series may have further members that aren't given here. A pair of members is compared in the methods that have both. The methods disagree on it if two put it in opposite orders, each by more than any stated margin, and it's otherwise too close to tell if one is within that margin. Signs are counted likewise. A percentage is null where the mean size is within the margin. Agreement between methods doesn't show that they're right.", "quantities": [{"quantity": "the harmonic wavenumber of the highest local vibrational mode of the defect's light atoms and their neighbours, in cm⁻¹", "methods_and_checks": ["Plane-wave PAW DFT in VASP, by finite displacements, in cells of 64 to 224 sites. Each method relaxes the defect itself, on one fixed lattice. A mode counts as local only outside the host's phonon bands, so a defect with none may still vibrate faster than one whose mode lies in a gap between them. Another method's value is for the mode that is highest in r²SCAN, though it may not be that method's own highest. It's r²SCAN's value times their ratio, which may be from a smaller cell or fewer k-points. A small v is a vacancy. For modes of heavier atoms, r²SCAN passed a check against 45 measured lines in semiconductors, with none in an oxide. It found no mode for one. Its harmonic values of the rest were 2.0% off on average and 9% at worst, and its changes between defects in one host were 8% off, with the right sign in 269 of the 270 that were over 3%. HSE06 was about 2% off, and PBEsol and RPBE 3 to 4% too low."], "members": [{"member": "Hf₀.₅Zr₀.₅O₂ in hafnia's polar orthorhombic form, with Hf and Zr in alternate (001) planes", "note": "In r²SCAN it lies 2% above the host's phonon bands, but so near them that the longest longitudinal optical waves, which the cell lacks, may reach it. The light atom with the largest share is N (40%), which is nearest to O at 1.55 Å and Zr at 2.17 Å. Its form may be metastable in r²SCAN.", "r²SCAN": 798.0, "HSE06": 853.0, "PBEsol": 803.0, "RPBE": 782.0}, {"member": "polar orthorhombic HfO₂", "note": "In r²SCAN it lies 2% above the host's phonon bands, but so near them that the longest longitudinal optical waves, which the cell lacks, may reach it. The light atom with the largest share is N (42%), which is nearest to O at 1.56 Å and Hf at 2.15 Å.", "r²SCAN": 799.0, "HSE06": 845.0, "PBEsol": 798.0, "RPBE": 785.0}], "agreement": {"margin": 10.0, "all methods": {"on_each_member's_sign": {"agree": 2, "disagree": 0}, "on_each_pair's_order": {"agree": 0, "disagree": 0, "too_close_to_tell": 1}}, "HSE06 against r²SCAN": {"on_each_member's_sign": {"agree": 2, "disagree": 0}, "on_each_pair's_order": {"agree": 0, "disagree": 0, "too_close_to_tell": 1}, "mean_difference": 50.5, "mean_absolute_difference_as_percent_of_the_mean_size": 6.3, "mean_absolute_difference_in_changes_between_members_as_percent_of_their_mean_size": null}, "PBEsol against r²SCAN": {"on_each_member's_sign": {"agree": 2, "disagree": 0}, "on_each_pair's_order": {"agree": 0, "disagree": 0, "too_close_to_tell": 1}, "mean_difference": 2.0, "mean_absolute_difference_as_percent_of_the_mean_size": 0.4, "mean_absolute_difference_in_changes_between_members_as_percent_of_their_mean_size": null}, "RPBE against r²SCAN": {"on_each_member's_sign": {"agree": 2, "disagree": 0}, "on_each_pair's_order": {"agree": 0, "disagree": 0, "too_close_to_tell": 1}, "mean_difference": -15.0, "mean_absolute_difference_as_percent_of_the_mean_size": 1.9, "mean_absolute_difference_in_changes_between_members_as_percent_of_their_mean_size": null}}}]}